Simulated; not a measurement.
{"series": "Pairs of La on a site of Zr with a defect on a site of Hf in polar Hf0.5Zr0.5O2 with its cations ordered, at the charge 0", "what_changes": "the partner", "about": "These values are gathered from the members' own records, and the series may have further members that aren't given here. A pair of members is compared in the methods that have both. The methods disagree on it if two put it in opposite orders, each by more than any stated margin, and it's otherwise too close to tell if one is within that margin. Signs are counted likewise. A percentage is null where the mean size is within the margin. Agreement between methods doesn't show that they're right.", "quantities": [{"quantity": "the relaxation volume, in Å³", "methods_and_checks": ["Plane-wave PAW DFT, from supercells' stresses, with each method on its own lattice. Against measurements, and as a share of their mean size, HSE06 missed the volumes of 12 dopants in Si, Ge, GaAs and diamond by 20% on average, the pressure shifts of 16 levels in Si, Ge, GaAs and InP by 19%, and the traceless dipoles of 6 defects in Si and diamond by 26%, with every clear sign right. Most of those levels' shifts are largely the band's own. No other host was checked, and so no oxide or nitride."], "members": [{"member": "La on a site of Hf", "HSE06": 29.3, "DD-r²SCAN": 29.0, "r²SCAN": 29.2}, {"member": "Sc on a site of Hf", "HSE06": 13.2, "DD-r²SCAN": 12.8, "r²SCAN": 13.0}, {"member": "Sr on a site of Hf", "HSE06": 28.4, "DD-r²SCAN": 28.1, "r²SCAN": 28.4}, {"member": "Ta on a site of Hf", "HSE06": 10.3, "DD-r²SCAN": 10.1, "r²SCAN": 10.4}, {"member": "W on a site of Hf", "HSE06": 9.4, "DD-r²SCAN": 9.3, "r²SCAN": 9.6}, {"member": "Y on a site of Hf", "HSE06": 20.9, "DD-r²SCAN": 20.7, "r²SCAN": 21.0}], "agreement": {"margin": 0.7, "all methods": {"on_each_member's_sign": {"agree": 6, "disagree": 0}, "on_each_pair's_order": {"agree": 15, "disagree": 0}}, "DD-r²SCAN against HSE06": {"on_each_member's_sign": {"agree": 6, "disagree": 0}, "on_each_pair's_order": {"agree": 15, "disagree": 0}, "mean_difference": -0.25, "mean_absolute_difference_as_percent_of_the_mean_size": 1.3, "mean_absolute_difference_in_changes_between_members_as_percent_of_their_mean_size": 1.2}, "r²SCAN against HSE06": {"on_each_member's_sign": {"agree": 6, "disagree": 0}, "on_each_pair's_order": {"agree": 15, "disagree": 0}, "mean_difference": 0.0167, "mean_absolute_difference_as_percent_of_the_mean_size": 0.6, "mean_absolute_difference_in_changes_between_members_as_percent_of_their_mean_size": 1.7}}}]}